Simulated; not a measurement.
{"series": "Thermal ALD from CoH(PF3)4 and SiCl4 and then H2", "what_changes": "the film or its face", "about": "These values are gathered from the members' own records, and the series may have further members that aren't given here. A pair of members is compared in the methods that have both. The methods disagree on it if two put it in opposite orders, each by more than any stated margin, and it's otherwise too close to tell if one is within that margin. Signs are counted likewise. A percentage is null where the mean size is within the margin. Agreement between methods doesn't show that they're right.", "quantities": [{"quantity": "the lowest temperature at which the precursor by itself goes on depositing its metal, or a carbide, nitride, oxide or phosphide of it, in K", "methods_and_checks": ["Our own mean-field simulations of thermal ALD on one face of the film, every 25 °C from 50 to 650 °C, with rate constants from plane-wave DFT: rev-vdW-DF2's structures and vibrations, and each functional's single points. Doses are 10 Pa of the precursor for 2 s and 100 Pa of each co-reactant for 10 s. optB88-vdW is close kin to rev-vdW-DF2, and RPBE has no dispersion, which can give a molecule a false barrier to landing. The model has only the film's own surface and buries free carbon only where a quantity says so, so it can miss the decomposition that ends a real window. It assumes that by-products never return, so that an uphill cycle can run, that a dose of Si or B limits itself, and that just one layer of a compound film can react in a cycle, and mixes freely. It also assumes that H and a co-reactant's own species don't crowd the precursor's, though in DFT's layers they do. Many windows rest on that, so a note gives rev-vdW-DF2's value with shared crowding where it differs. Each cycle has its own list of steps, whose choice can change a carbon-bearing precursor's growth hundreds of times, and decide whether there is any. A full layer can jam, since a step's products need their whole size in it, which can give a false lack of growth. Growth can be very sensitive to those sizes: making one residue 7% smaller cut one cycle's a hundredfold, and giving fragments that differ only in H their own sizes, in place of one, moved some onsets by over 200 K, in several functionals alike. Growth counts as the film's where it's near its composition, the precursor doesn't go on depositing with its residues, and no one foreign solid stays favoured, with over one atom a nm² of its foreign elements on the face, through all the doses (in unlimited growth, the precursor's) of the last cycle, or of most of the last ones where they swing. One usually is after some dose, so a real film may be impure. Growth doesn't count as self-limited where a longer dose of the precursor, or of a co-reactant with Al or Zn, was found to raise the deposit steeply, to several layers. All four functionals put every checked deposition from a halide, a carbonyl or RuO4 too far uphill, by about half of its enthalpy's mean size, so a lack of growth, or etching, may be false even where they agree. This model missed our pass mark against published processes (70% of each outcome right, and temperatures within 50 K, better than guessing their median and 75% in order). So did an earlier version, whose cases guided its changes. It ran at its own doses, on flat faces, and is fitted to no case, but wasn't built blind to any. Growth counted, self-limited or not, at any temperature that the paper tried, unless one foreign solid stayed favoured. The figures are rev-vdW-DF2's. Its new cases are too few for a pass. Of 6 processes that grew the metal, it grew it in 3, but all of those are just old cases with one more dose. In 6 that grew an oxide or a nitride, it grew no metal, but nothing else either. For 7 precursors, its temperatures of decomposition were a mean 219 K from the published ones (42% of the absolute temperature; +162 K with its sign), or 120 K (23%; +40 K) if their carbon can become graphite, against 85 K for guessing their median. Many of the published ones are only upper bounds, and one is disputed. On the old cases, which are no test of the changes, it grew the metal in 19 of the 24 that did (RPBE in 4, and rev-vdW-DF2 in 2 if every adsorbate crowds every other), and wrongly in 3 of the 11 that didn't. It was off by 78 K (16%; +58 K) in 18 lowest reported temperatures of growth, against 47 K for guessing, and by 267 K (50%; +255 K) in 8 of decomposition, or 126 K (24%; +37 K) with graphite, against 86 K. Temperatures outside 50 to 650 °C count as those ends, and without graphite 9 of the 15 precursors didn't decompose below 650 °C. Most of the processes that grew the metal burn the ligands of Ru, Rh or Ir, and none confirms the model's growth from a chloride, or of a silicide or an aluminide. The model also missed our pass mark on published processes for Co, Cu, Ni, Pt, W and four nitrides, with no silicide or aluminide among them. They were listed beforehand, but the model was then changed after runs on closely related cycles, and a few weren't calculated. In rev-vdW-DF2 it grew the metal in 13 of 15 that did (7 if every adsorbate crowds every other, and 4 in RPBE), though two of those were only a Cu precursor's own decomposition. The count stayed at 13 until more of nitrogen's steps were added, which made it 14, but that came after these results had been seen, so the gain is no test. It grew the metal in just 2 of 12 more that had been set aside as poorer tests. It grew a conducting nitride in 2 of 10 that did, and only from 450 °C. Of 28 that gave an oxide, another nitride or nothing, it wrongly grew the conductor in 11 (4 with that crowding), and nothing in 14. With O₂ or O₃ as the only co-reactant, all 12 processes of Co, Cu, Ni and W really gave oxides, but it gave the metal in 7. It was off by a mean 122 K (23% of the absolute temperature; +89 K with its sign) in 11 lowest reported temperatures of growth, most of all on the nitrides, against 79 K for guessing their median. In 11 temperatures of decomposition, many only bounds and none on Cu or Ni, it was off by 264 K (51%; +264 K), or 135 K (26%; +84 K) with graphite, against 66 K. Those figures count as 650 °C the 2 that didn't grow below that, and the 7 that didn't decompose (1 with graphite)."], "members": [{"member": "CoSi(100)", "note": "None up to 923 K in RPBE. With shared crowding, 873 K. Any metal from the precursor by itself grows at this compound face's rates, though it would soon cover the face, so such growth may be false.", "rev-vdW-DF2": 823.0, "r²SCAN+rVV10": 798.0, "optB88-vdW": 748.0}, {"member": "CoSi₂(110)", "note": "None up to 923 K in rev-vdW-DF2, r²SCAN+rVV10 and RPBE. Any metal from the precursor by itself grows at this compound face's rates, though it would soon cover the face, so such growth may be false. ", "optB88-vdW": 923.0}, {"member": "CoSi₂(111)", "note": "None up to 923 K in r²SCAN+rVV10 and RPBE. With shared crowding, none. Any metal from the precursor by itself grows at this compound face's rates, though it would soon cover the face, so such growth may be false.", "rev-vdW-DF2": 873.0, "optB88-vdW": 598.0}], "agreement": {"margin": 25.0, "all methods": {"on_each_member's_sign": {"agree": 2, "disagree": 0}, "on_each_pair's_order": {"agree": 0, "disagree": 1}}, "rev-vdW-DF2 against optB88-vdW": {"on_each_member's_sign": {"agree": 2, "disagree": 0}, "on_each_pair's_order": {"agree": 0, "disagree": 1}, "mean_difference": 175.0, "mean_absolute_difference_as_percent_of_the_mean_size": 26.0, "mean_absolute_difference_in_changes_between_members_as_percent_of_their_mean_size": 133.3}}}, {"quantity": "the width of the film's window of self-limited growth up to 400 °C, in K (25 for each temperature in it)", "methods_and_checks": ["Our own mean-field simulations of thermal ALD on one face of the film, every 25 °C from 50 to 650 °C, with rate constants from plane-wave DFT: rev-vdW-DF2's structures and vibrations, and each functional's single points. Doses are 10 Pa of the precursor for 2 s and 100 Pa of each co-reactant for 10 s. optB88-vdW is close kin to rev-vdW-DF2, and RPBE has no dispersion, which can give a molecule a false barrier to landing. The model has only the film's own surface and buries free carbon only where a quantity says so, so it can miss the decomposition that ends a real window. It assumes that by-products never return, so that an uphill cycle can run, that a dose of Si or B limits itself, and that just one layer of a compound film can react in a cycle, and mixes freely. It also assumes that H and a co-reactant's own species don't crowd the precursor's, though in DFT's layers they do. Many windows rest on that, so a note gives rev-vdW-DF2's value with shared crowding where it differs. Each cycle has its own list of steps, whose choice can change a carbon-bearing precursor's growth hundreds of times, and decide whether there is any. A full layer can jam, since a step's products need their whole size in it, which can give a false lack of growth. Growth can be very sensitive to those sizes: making one residue 7% smaller cut one cycle's a hundredfold, and giving fragments that differ only in H their own sizes, in place of one, moved some onsets by over 200 K, in several functionals alike. Growth counts as the film's where it's near its composition, the precursor doesn't go on depositing with its residues, and no one foreign solid stays favoured, with over one atom a nm² of its foreign elements on the face, through all the doses (in unlimited growth, the precursor's) of the last cycle, or of most of the last ones where they swing. One usually is after some dose, so a real film may be impure. Growth doesn't count as self-limited where a longer dose of the precursor, or of a co-reactant with Al or Zn, was found to raise the deposit steeply, to several layers. All four functionals put every checked deposition from a halide, a carbonyl or RuO4 too far uphill, by about half of its enthalpy's mean size, so a lack of growth, or etching, may be false even where they agree. This model missed our pass mark against published processes (70% of each outcome right, and temperatures within 50 K, better than guessing their median and 75% in order). So did an earlier version, whose cases guided its changes. It ran at its own doses, on flat faces, and is fitted to no case, but wasn't built blind to any. Growth counted, self-limited or not, at any temperature that the paper tried, unless one foreign solid stayed favoured. The figures are rev-vdW-DF2's. Its new cases are too few for a pass. Of 6 processes that grew the metal, it grew it in 3, but all of those are just old cases with one more dose. In 6 that grew an oxide or a nitride, it grew no metal, but nothing else either. For 7 precursors, its temperatures of decomposition were a mean 219 K from the published ones (42% of the absolute temperature; +162 K with its sign), or 120 K (23%; +40 K) if their carbon can become graphite, against 85 K for guessing their median. Many of the published ones are only upper bounds, and one is disputed. On the old cases, which are no test of the changes, it grew the metal in 19 of the 24 that did (RPBE in 4, and rev-vdW-DF2 in 2 if every adsorbate crowds every other), and wrongly in 3 of the 11 that didn't. It was off by 78 K (16%; +58 K) in 18 lowest reported temperatures of growth, against 47 K for guessing, and by 267 K (50%; +255 K) in 8 of decomposition, or 126 K (24%; +37 K) with graphite, against 86 K. Temperatures outside 50 to 650 °C count as those ends, and without graphite 9 of the 15 precursors didn't decompose below 650 °C. Most of the processes that grew the metal burn the ligands of Ru, Rh or Ir, and none confirms the model's growth from a chloride, or of a silicide or an aluminide. The model also missed our pass mark on published processes for Co, Cu, Ni, Pt, W and four nitrides, with no silicide or aluminide among them. They were listed beforehand, but the model was then changed after runs on closely related cycles, and a few weren't calculated. In rev-vdW-DF2 it grew the metal in 13 of 15 that did (7 if every adsorbate crowds every other, and 4 in RPBE), though two of those were only a Cu precursor's own decomposition. The count stayed at 13 until more of nitrogen's steps were added, which made it 14, but that came after these results had been seen, so the gain is no test. It grew the metal in just 2 of 12 more that had been set aside as poorer tests. It grew a conducting nitride in 2 of 10 that did, and only from 450 °C. Of 28 that gave an oxide, another nitride or nothing, it wrongly grew the conductor in 11 (4 with that crowding), and nothing in 14. With O₂ or O₃ as the only co-reactant, all 12 processes of Co, Cu, Ni and W really gave oxides, but it gave the metal in 7. It was off by a mean 122 K (23% of the absolute temperature; +89 K with its sign) in 11 lowest reported temperatures of growth, most of all on the nitrides, against 79 K for guessing their median. In 11 temperatures of decomposition, many only bounds and none on Cu or Ni, it was off by 264 K (51%; +264 K), or 135 K (26%; +84 K) with graphite, against 66 K. Those figures count as 650 °C the 2 that didn't grow below that, and the 7 that didn't decompose (1 with graphite)."], "members": [{"member": "CoSi(100)", "note": "Any metal from the precursor by itself grows at this compound face's rates, though it would soon cover the face, so such growth may be false. ", "rev-vdW-DF2": 0.0, "r²SCAN+rVV10": 0.0, "optB88-vdW": 0.0, "RPBE": 0.0}, {"member": "CoSi₂(110)", "note": "Any metal from the precursor by itself grows at this compound face's rates, though it would soon cover the face, so such growth may be false. ", "rev-vdW-DF2": 0.0, "r²SCAN+rVV10": 0.0, "optB88-vdW": 0.0, "RPBE": 0.0}, {"member": "CoSi₂(111)", "note": "Any metal from the precursor by itself grows at this compound face's rates, though it would soon cover the face, so such growth may be false. Growth counts as self-limited at 425 to 600 °C in optB88-vdW, though it's unlimited at a lower temperature. Only thresholds tell the two apart, so it may still rise in step with the dose.", "rev-vdW-DF2": 0.0, "r²SCAN+rVV10": 0.0, "optB88-vdW": 0.0, "RPBE": 0.0}], "agreement": {"margin": 25.0, "all methods but RPBE": {"on_each_member's_sign": {"agree": 0, "disagree": 0, "too_close_to_tell": 3}, "on_each_pair's_order": {"agree": 0, "disagree": 0, "too_close_to_tell": 3}}, "all methods": {"on_each_member's_sign": {"agree": 0, "disagree": 0, "too_close_to_tell": 3}, "on_each_pair's_order": {"agree": 0, "disagree": 0, "too_close_to_tell": 3}}, "r²SCAN+rVV10 against rev-vdW-DF2": {"on_each_member's_sign": {"agree": 0, "disagree": 0, "too_close_to_tell": 3}, "on_each_pair's_order": {"agree": 0, "disagree": 0, "too_close_to_tell": 3}, "mean_difference": 0.0, "mean_absolute_difference_as_percent_of_the_mean_size": null, "mean_absolute_difference_in_changes_between_members_as_percent_of_their_mean_size": null}, "optB88-vdW against rev-vdW-DF2": {"on_each_member's_sign": {"agree": 0, "disagree": 0, "too_close_to_tell": 3}, "on_each_pair's_order": {"agree": 0, "disagree": 0, "too_close_to_tell": 3}, "mean_difference": 0.0, "mean_absolute_difference_as_percent_of_the_mean_size": null, "mean_absolute_difference_in_changes_between_members_as_percent_of_their_mean_size": null}, "RPBE against rev-vdW-DF2": {"on_each_member's_sign": {"agree": 0, "disagree": 0, "too_close_to_tell": 3}, "on_each_pair's_order": {"agree": 0, "disagree": 0, "too_close_to_tell": 3}, "mean_difference": 0.0, "mean_absolute_difference_as_percent_of_the_mean_size": null, "mean_absolute_difference_in_changes_between_members_as_percent_of_their_mean_size": null}}}]}